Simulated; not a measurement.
{"formula": "CuPSe3", "space_group": "P4_2/mnm", "property": "Bader charges", "method": {"name": "r²SCAN, with Bader's analysis of the density", "program": "our DFT code", "known_error": "In our tests on over 100 crystals, our DFT code's and VASP's mean charges of an element differed by 0.01 e in the median, and by about 0.3 e at most, in perchlorates, where our DFT code's match a calculation with all the electrons."}, "notes": ["Sites are numbered by element in the order of the structure's list, and are given only where an element's atoms differ by 0.05 e or more.", "A Bader charge is not an oxidation state: in a salt it's usually smaller, and in an alloy it also counts how the atoms share the space.", "Our own script averages the atoms' charges, and gives any maximum of the density on a bond between two like atoms of a non-metal or metalloid to those atoms.", "The remaining notes are on the crystal's structure and ground state.", "r²SCAN puts Cu's and Ag's filled d levels too high, so such a compound's gap is typically 0.6 to 1.1 eV too narrow, and can close."], "values": {"mean_charges_e": {"Cu": 0.43, "P": 0.5, "Se": -0.31}, "charges_of_unlike_sites_e": {"Se1": -0.15, "Se2": -0.39}, "mean_basin_volumes_Å3": {"Cu": 15.2, "P": 15.7, "Se": 30.8}}, "structure": {"cell": {"a": 5.568, "c": 15.898}, "sites": [["Cu", "4d", 0, 0.5, 0.25], ["P", "4e", 0, 0, 0.096], ["Se", "4f", 0.2159, 0.2159, 0], ["Se", "8j", 0.2564, 0.2564, 0.3359]], "relaxed_in": "r²SCAN", "starting_structure": "a guess, made by putting other elements into another crystal's structure, and relaxing or resizing it with learned potentials"}, "ground_state": {"method": "r²SCAN", "program": "our DFT code", "energy_above_hull_meV_per_atom": 8, "magnetic_order": "none"}, "run_times": {"this_property": ["Our DFT code, r²SCAN single point with Bader charges (20 atoms, 100 k-points): 51 s on 4 vCPUs (AMD EPYC)."]}}